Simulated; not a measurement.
{"property": "nucleation of a metal on a surface: a small cluster, flat against heaped", "metal": "Sn", "atoms": 6, "substrate": "4H-SiC(0001), with one H on each top Si atom", "series": ["Sn clusters on 4H-SiC(0001), with one H on each top Si atom, by the number of atoms", "Clusters of 6 atoms on 4H-SiC(0001), with one H on each top Si atom, by the metal", "Clusters of 6 Sn atoms, by the substrate"], "slab": "The slab was cut from the bulk crystal, with 4 bilayers and an H-capped back. The lowest bilayer and its H are held. Its cell has 120 atoms. It ends on a hexagonally stacked bilayer, which is one of this polytype's two sorts of terrace.", "method": "Plane-wave PAW DFT, with a dipole correction, a 2×2 k-mesh and 0.03 eV of Gaussian smearing, from which the energies are extrapolated to none. r²SCAN+rVV10 (cutoff 510 eV) chose the structures. PBEsol (510 eV) and rev-vdW-DF2 (510 eV) relaxed those again wherever they give a value, with no wider search. All are on r²SCAN+rVV10's lattice. HSE06+D3(BJ) (510 eV) gives single points on r²SCAN+rVV10's structures. In the DFT code each final energy had a search for lower electronic states with collinear spins, which doesn't try every magnetic order. There is no spin–orbit, zero-point or thermal term, and no vibrations were calculated. The free atom is in each method's lowest state, which needn't be the real atom's.", "search": "The learned potentials PET-MAD-S v1.6.0 and PET-OMat-S v1.0.0 (with D3) and a third one relaxed 490 random, grown and altered starts, and any that split or came within 4.3 Å of its periodic image was dropped. r²SCAN+rVV10 at 450 eV on a 1×1 k-mesh shifted off Γ began to relax 20 of their low structures, and went on with 8, of which 3 had the full settings. A potential also chose some of the relaxations' steps, but every structure here ends on DFT's own forces (at most 0.06 eV/Å, or 0.08 in the other relaxed methods).", "definitions": "A cluster is heaped if an atom sits on top of others, or stands over 1.2 Å above one and clearly further from the slab, so an upright one counts. Any other is called flat, and can be tilted, puckered or even three-dimensional. Either may be a saddle. One under which a bond of the slab has parted counts apart, as reacted. Reactions, alloying and defects weren't searched for. But for their difference, the energies are of the lower of flat and heaped, and a positive binding is a gain.", "known_errors": "This method missed our own marks against measurements. In r²SCAN+rVV10, dimers' binding on metals had a median error of 47% (0.09 eV; always guessing the measured median gives 34%), too strong in 6 of 14, with the right sign in 10 of 11 changes over 0.1 eV. Lone atoms' binding, nearly all on metals, had a median error of 26% (0.53 eV; always guessing the measured median gives 15%), too strong in 21 of 26, with the right sign in 48 of 62 changes over 0.1 eV. Whether the flat cluster of six is the lower gave the observed wetting in 50 of 59 pairs, and wrongly said 'wets' in 9 and 'does not wet' in 0, while guessing that metals alone are wetted gets 50. No nitride, silica or passivated face was among these. A search of twice the effort from another seed, on 25 random pairs of this sort, ended over 0.1 eV lower for 8 of 129 structures and as much higher for 1 (by at most 1.2 eV, or 11% of that one's binding against free atoms). It found 6 forms that the first hadn't, and missed 3. With a denser mesh (and a metal one layer thicker) or a wider sheet, the binding per atom of 12 clusters of four against free atoms moved by at most 0.09 eV (2%). Heaped less flat moved by at most 0.11 eV (10% of its mean size), but for one case whose new search missed the lowest heap, by 2.0 eV.", "doubts": ["Some of these results are doubtful; see the notes after them."], "energies_eV": {"heaped less flat, for the whole cluster (positive if flat is lower)": {"r²SCAN+rVV10": -1.53, "PBEsol": -1.87, "rev-vdW-DF2": -1.57, "HSE06+D3(BJ)": -1.29}, "binding per atom, against lone adatoms": {"r²SCAN+rVV10": 2.24, "PBEsol": 2.43, "rev-vdW-DF2": 2.24, "HSE06+D3(BJ)": 2.12}, "binding of the last atom, against a lone adatom": {"r²SCAN+rVV10": 3.12, "PBEsol": 3.33, "rev-vdW-DF2": 3.04}, "binding per atom, against free atoms": {"r²SCAN+rVV10": 2.75, "PBEsol": 2.93, "rev-vdW-DF2": 2.73, "HSE06+D3(BJ)": 2.78}, "binding against two clusters, of 4 and 2 atoms": {"r²SCAN+rVV10": 4.0, "PBEsol": 4.31, "rev-vdW-DF2": 3.71, "HSE06+D3(BJ)": 3.58}, "binding against two clusters, of 3 and 3 atoms": {"r²SCAN+rVV10": 4.58, "PBEsol": 5.01, "rev-vdW-DF2": 4.41}}, "agreement_on_the_sign": {"heaped less flat, for the whole cluster (positive if flat is lower)": "all 4 methods agree", "binding per atom, against lone adatoms": "all 4 methods agree"}, "structures_in_r²SCAN+rVV10": {"surface_cell_ang": [[10.65, 0.0], [-5.33, 9.22]], "flat": {"shape": "planar", "raised_atoms": 0, "distances_between_neighbours_ang": [2.8, 2.8, 2.8, 2.8, 2.8, 2.81, 3.1, 3.11, 3.11], "each_atom's_nearest_in_the_slab_ang": ["H 3.19, H 3.64", "H 3.18", "H 3.39", "H 3.29", "H 3.15", "H 3.20"], "heights_over_the_clean_slab's_highest_atom_but_H_ang": [4.51, 4.59, 4.65, 4.64, 4.56, 4.55], "largest_move_of_a_slab_atom_but_H_ang": 0.01, "bader_charge_e": 0.09, "atoms'_Hirshfeld_moments_muB": [-0.2, -0.4, -0.2, -0.2, -0.4, -0.4], "moment_of_the_cell_muB": -2.0, "highest_filled_and_lowest_empty_level_on_the_mesh_from_the_vacuum_eV": [-4.85, -4.04], "binding_within_the_cluster_lifted_off_and_frozen_eV": 14.23, "binding_of_that_frozen_cluster_to_the_slab_eV": 0.75, "distance_to_its_periodic_image_ang": 5.1, "atoms_from_its_middle_ang": ["Sn -1.54 -0.90 -0.07", "Sn 0.02 -3.23 0.01", "Sn 1.57 -0.89 0.06", "Sn -0.01 1.79 0.06", "Sn -2.81 1.60 -0.02", "Sn 2.78 1.63 -0.03"], "nearest_slab_atoms_ang": ["H -3.25 1.04 -3.09", "H -0.59 -3.56 -3.09", "H -0.59 -0.49 -3.09", "H 2.07 1.04 -3.10", "H -0.59 2.58 -3.09", "H 2.07 -2.02 -3.09", "H -3.25 -2.03 -3.09"]}, "heaped": {"shape": "three-dimensional", "raised_atoms": 4, "distances_between_neighbours_ang": [2.86, 2.87, 2.88, 2.89, 2.9, 2.91, 2.91, 2.93, 3.2, 3.24, 3.37, 3.41, 3.44], "each_atom's_nearest_in_the_slab_ang": ["H 5.58", "H 5.38", "H 4.11", "H 2.93", "H 4.04", "H 3.05"], "heights_over_the_clean_slab's_highest_atom_but_H_ang": [7.03, 6.84, 5.5, 4.17, 5.48, 4.35], "largest_move_of_a_slab_atom_but_H_ang": 0.01, "bader_charge_e": 0.04, "atoms'_Hirshfeld_moments_muB": [0.0, 0.0, 0.0, 0.0, 0.0, 0.0], "moment_of_the_cell_muB": 0.0, "highest_filled_and_lowest_empty_level_on_the_mesh_from_the_vacuum_eV": [-5.14, -3.43], "binding_within_the_cluster_lifted_off_and_frozen_eV": 16.05, "binding_of_that_frozen_cluster_to_the_slab_eV": 0.45, "distance_to_its_periodic_image_ang": 6.0, "atoms_from_its_middle_ang": ["Sn -0.72 0.43 1.47", "Sn 1.73 -1.04 1.28", "Sn 1.11 2.07 -0.07", "Sn 0.83 -0.46 -1.39", "Sn -1.25 -1.98 -0.08", "Sn -1.71 0.98 -1.21"], "nearest_slab_atoms_ang": ["H 1.98 -0.62 -4.08", "H -0.68 0.92 -4.08"]}}, "states_in_HSE06+D3(BJ)": {"flat": {"moment_of_the_cell_muB": 2.0, "highest_filled_and_lowest_empty_level_on_the_mesh_from_the_vacuum_eV": [-4.86, -3.87]}, "heaped": {"moment_of_the_cell_muB": 0.0, "highest_filled_and_lowest_empty_level_on_the_mesh_from_the_vacuum_eV": [-5.29, -3.23]}, "clean slab": {"band_edges_from_the_vacuum_on_a_3x3_mesh_through_Gamma_eV": [-6.5, -3.08]}, "D3's_part_of_heaped_less_flat_which_can_jump_with_coordination_eV": 0.56}, "lone_adatom": {"binding_against_the_free_atom_eV": {"r²SCAN+rVV10": 0.51, "PBEsol": 0.5, "rev-vdW-DF2": 0.49, "HSE06+D3(BJ)": 0.65}, "in_r²SCAN+rVV10": {"each_atom's_nearest_in_the_slab_ang": ["H 2.08"], "heights_over_the_clean_slab's_highest_atom_but_H_ang": [3.54], "largest_move_of_a_slab_atom_but_H_ang": 0.06, "bader_charge_e": 0.04, "atoms'_Hirshfeld_moments_muB": [1.7], "moment_of_the_cell_muB": 2.0, "highest_filled_and_lowest_empty_level_on_the_mesh_from_the_vacuum_eV": [-4.3, -3.63]}}, "free_atom's_unpaired_electrons": {"r²SCAN+rVV10": 2.0, "PBEsol": 2.0, "rev-vdW-DF2": 2.0, "HSE06+D3(BJ)": 2.0}, "clean_slab_in_r²SCAN+rVV10": {"band_edges_from_the_vacuum_on_a_3x3_mesh_through_Gamma_eV": [-6.13, -3.29]}, "other_runs": "Those of the lone adatom, the clean slab and the other references are in this pair's record of two atoms, and each smaller cluster's in its own.", "notes_on_the_results": {"doubts": ["The lone adatom is only metastable. A separate search found one that stretches or opens a bond of the surface, and is more strongly bound by 0.84 eV in PBEsol (63% of its binding), 0.73 eV in rev-vdW-DF2 (60% of its binding) and 0.62 eV in r²SCAN+rVV10 (55% of its binding).", "The program questioned the state or energy of the free atom in PBEsol (fractionally_occupied_shell) and the free atom in rev-vdW-DF2 (fractionally_occupied_shell)."]}, "run_times": ["relaxations with a learned potential, and not DFT, 5 runs (126 atoms): 1 to 23 s each on one shared H100.", "search for a cluster's structures on the learned potential PET-MAD-S v1.6.0 (126 atoms): 441 s on 8 vCPUs (Intel Xeon).", "search for a cluster's structures on the learned potential PET-OMat-S v1.0.0 (126 atoms): 387 s on 8 vCPUs (Intel Xeon).", "r²SCAN+rVV10 points of a first look at a cluster, in the DFT code, 9 runs (126 atoms): 10 to 11 s each on one H100.", "r²SCAN+rVV10 points of a first look at a cluster (first steps chosen on PET-MAD-S v1.6.0, corrected to them), in the DFT code, 8 runs (126 atoms): 19 to 23 s each on one H100.", "r²SCAN+rVV10 points of a first look at a cluster (first steps chosen on PET-OMat-S v1.0.0, corrected to them), in the DFT code, 3 runs (126 atoms): 17 to 18 s each on one H100.", "r²SCAN+rVV10 points that relax a cluster, in the DFT code, 5 runs (126 atoms): 8 to 14 s each on one H100.", "r²SCAN+rVV10 points that relax a cluster (first steps chosen on PET-MAD-S v1.6.0, corrected to them), in the DFT code, 3 runs (126 atoms): 25 to 34 s each on one H100.", "r²SCAN+rVV10 points that relax a cluster, with the search for lower states, in the DFT code, 2 runs (126 atoms): 30 to 33 s each on one H100.", "r²SCAN+rVV10 points that relax a cluster, with the search for lower states (first steps chosen on PET-MAD-S v1.6.0, corrected to them), in the DFT code (126 atoms): 26 s on one H100.", "PBEsol points that relax a cluster, with the search for lower states, in the DFT code (126 atoms): 20 s on one H100.", "rev-vdW-DF2 points that relax a cluster, with the search for lower states, in the DFT code (126 atoms): 31 s on one H100.", "HSE06+D3(BJ) single point of a cluster on its slab, with the search for lower states, in the DFT code, 2 runs (126 atoms): 35 to 96 s each on one H100.", "r²SCAN+rVV10 single points of a cluster lifted off its slab, with the search for lower states, in the DFT code, 2 runs (6 atoms): 10 s each on one H100.", "PBEsol points that relax a cluster, with the search for lower states (first steps chosen on PET-MAD-S v1.6.0, corrected to them), in the DFT code (126 atoms): 25 s on one H100.", "rev-vdW-DF2 points that relax a cluster, with the search for lower states (first steps chosen on PET-MAD-S v1.6.0, corrected to them), in the DFT code (126 atoms): 34 s on one H100."]}